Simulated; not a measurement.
{"formula": "Al(OH)2At·2H2O", "space_group": "C2/c", "property": "band gap", "method": {"name": "HSE06, without phonons or spin–orbit coupling, but for the values that name the coupling", "program": "dft", "known_error": "We have no test against measurement on compounds of Po or At, and in our tests on 56 of Tl, Pb or Bi, HSE06 without spin–orbit coupling missed the measured gap by 0.5 eV on average, and was usually too wide."}, "notes": ["The change that spin–orbit coupling makes to the gap is from HSE06 made self-consistent with it.", "In our tests on 16 gaps under 4 eV, HSE06 with the coupling was 0.2 eV narrower than measured on average, and it can be 1 eV narrower in an ionic crystal.", "Coordinates of k are in the reciprocal axes of the conventional cell.", "The remaining notes are on the crystal's structure and ground state.", "Nearly all the compounds of At from which the hull is built are copies of like elements' compounds, so a missing competing phase is likelier than usual.", "Spin–orbit coupling, left out unless a result names it, is strong in At. In our r²SCAN tests it raised four astatides' formation energies by 0.2 eV per At atom, lowered KAtF₄'s by as much, and narrowed the astatides' gaps by up to 0.9 eV."], "structure": {"cell": {"a": 9.721, "b": 13.589, "c": 5.179, "beta": 121.34}, "sites": [["Al", "4e", 0, 0.0484, 0.25], ["O", "8f", 0.119, 0.0392, 0.6668], ["O", "8f", 0.1364, 0.1588, 0.2749], ["H", "8f", 0.0894, 0.2109, 0.1211], ["H", "8f", 0.2182, 0.0719, 0.8081], ["H", "8f", 0.2412, 0.1443, 0.3007], ["At", "4e", 0, 0.6439, 0.25]], "relaxed_in": "r²SCAN+rVV10", "starting_structure": "a guess, made by putting other elements into another crystal's structure, with its cell estimated from like compounds, by learned potentials and a fit to DFT's volumes"}, "values": {"band_gap_eV": 4.57, "gap_type": "indirect, but nearly direct", "valence_top_at": "zone-boundary point k = (0, 1, 0)", "conduction_bottom_at": "Γ", "least_direct_gap_eV": 4.59, "least_direct_gap_at": "Γ", "band_gap_with_spin_orbit_eV": 3.79, "gap_type_with_spin_orbit": "direct, or nearly so", "least_direct_gap_with_spin_orbit_eV": 3.79}, "ground_state": {"method": "r²SCAN+rVV10", "program": "dft", "energy_above_hull_meV_per_atom": 0, "band_gap_eV": 3.99, "band_gap_with_spin_orbit_eV": 3.27, "magnetic_order": "none"}, "run_times": {"this_property": ["HSE06 single point with band energies, 2 runs (24 atoms): 17 s (24 k-points, bands at 5 k-points) and 25 s (18 k-points, bands at 1 k-point) on 16 vCPUs.", "HSE06+SOC single point with band energies (24 atoms, 18 k-points, bands at 1 k-point): 6.1 min on 16 vCPUs (Intel Xeon).", "Together these used 1.8 vCPU-hours."]}}